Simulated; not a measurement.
{"formula": "BaNi2Ga", "space_group": "P6_3/mmc", "property": "Bader charges", "method": {"name": "r²SCAN, with Bader's analysis of the density", "program": "our DFT code", "known_error": "In our tests on over 100 crystals, our DFT code's and VASP's mean charges of an element differed by 0.01 e in the median, and by about 0.3 e at most, in perchlorates, where our DFT code's match a calculation with all the electrons."}, "notes": ["A Bader charge is not an oxidation state: in a salt it's usually smaller, and in an alloy it also counts how the atoms share the space.", "Our own script averages the atoms' charges, and gives any maximum of the density on a bond between two like atoms of a non-metal or metalloid to those atoms.", "Electrons between the atoms, as in an electride, count as an atom's unless the density has a maximum there."], "structure": {"cell": {"a": 4.188, "c": 10.967}, "sites": [["Ba", "2c", "1/3", "2/3", 0.25], ["Ni", "4f", "1/3", "2/3", 0.5229], ["Ga", "2a", 0, 0, 0]], "relaxed_in": "r²SCAN", "starting_structure": "a guess, made by putting other elements into a known structure and scaling its cell"}, "values": {"mean_charges_e": {"Ba": 1.15, "Ni": -0.5, "Ga": -0.14}, "mean_basin_volumes_Å3": {"Ba": 29.0, "Ni": 17.3, "Ga": 19.6}}, "ground_state": {"method": "r²SCAN", "program": "our DFT code", "energy_above_hull_meV_per_atom": 0, "magnetic_order": "none"}, "run_times": {"this_property": ["Our DFT code, r²SCAN single point with Bader charges (8 atoms, 720 k-points): 13 s on 4 vCPUs (AMD EPYC)."]}}